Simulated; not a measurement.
{"material": "F-43m AlP(110) on Pm-3m CsPbF₃(110)", "family": "junctions of semiconductors and insulators", "design": {"substrate": "CsPbF3", "film": "AlP", "fit": 1}, "method": "One abrupt interface between two stoichiometric slabs in vacuum, at 0 K, with the film strained to the substrate. Indices are on the axes of each space group's standard setting. Each crystal was relaxed beforehand in r²SCAN+rVV10 in VASP. The learned potential PET-MAD ranked its faces and endings, and with D3 chose the arrangement, and but for magnetic metals and some other magnets set the film's thinning and inner displacements and each slab's far face, which DFT holds as they are. r²SCAN+rVV10 in our DFT code (PAW, 480 eV, dipole correction) relaxed up to 6 Å on each side of the interface, and the same atoms of each slab alone, for up to three pairs of endings. The values are those of the pair with the highest work of separation less the cost of its two cuts, which is the potential's less what the bare slabs gain in DFT. Band edges are those of the unstrained bulk crystals in HSE06, plus any spin–orbit shift, lined up by the atoms' potentials in each slab's middle, and followed to the interface along any field there. The spin–orbit shifts of CsPbF₃ are HSE06's own, on that build. They're how far the whole zone's edges move, against the mean potential, when the coupling is turned on.", "check_against_measurements": {"summary": "The valence offsets were compared with published measurements on 103 pairs, whatever face was measured, and the conduction offsets on 40, many of them derived from measured gaps. They were 0.91 and 0.93 eV off (root mean square). Half of the valence offsets were within 0.38 eV, but 19 missed by over 1 eV, and the worst by 3.9 eV. Sorted afterwards, those with a face that is said to be made neutral by a partly filled plane, or with a warning of a field, did no better than predicting no change, and those with a gap of over 6 eV were about 1.2 eV off. The work and the dipole are unchecked. About a fifth of the library was added after this comparison: most of its magnets, ordered alloys and semimetals, every crystal of over 24 atoms, and those with Pr, Nd or a noble gas.", "properties": {"valence offset": {"bar": "missed, with a mean error in a change of 0.92 eV, against a bar of 0.35 and 1.76 for predicting no change", "least_change_taken_as_resolved": "0.95 eV"}, "conduction offset": {"bar": "missed, with a mean error in a change of 0.70 eV, against a bar of 0.35 and 1.42 for predicting no change", "least_change_taken_as_resolved": "0.95 eV"}}}, "known_limit": "Our DFT code often warns that a k-mesh, which is shifted off Γ, lacks the crystal's symmetry. For 107 bulk crystals with that warning, the HSE06 gaps were within 0.1 eV of VASP's. Its effect on the slabs is untested.", "warnings": ["Nothing tests how far the two crystals would react in time, or whether this interface could be grown. Other faces, endings or oxygen contents can give very different values."], "caution": "Some of these results are doubtful; see the notes after them.", "substrate": {"formula": "CsPbF3", "space_group": "Pm-3m", "lattice_lengths_A": [4.801, 4.801, 4.801], "face": "(110)", "cells_in_the_ending": 1, "outer_planes_before_relaxing": "F, CsPbF at 1.7 Å (the cut goes through a plane of F₂, and leaves it partly filled, with F)", "on_the_relaxed_bare_face": "each element's outermost atom lies at a depth of 0.0 Å for F, 0.7 Å for Pb and 1.0 Å for Cs", "hse06_gap_eV": 2.59, "r2scan_rvv10_gap_without_spin_orbit_coupling_eV": 3.04, "spin_orbit_coupling_included": true, "bare_ionisation_energy_eV": 4.84, "bare_electron_affinity_eV": 2.25}, "film": {"formula": "AlP", "space_group": "F-43m", "lattice_lengths_A": [5.464, 5.464, 5.464], "face": "(110)", "cells_in_the_ending": 1, "outer_planes_before_relaxing": "AlP, AlP at 1.9 Å", "on_the_relaxed_bare_face": "each element's outermost atom lies at a depth of 0.0 Å for P and 0.6 Å for Al", "note": "The lattice lengths are the unstrained crystal's, and the bare levels the strained film's.", "hse06_gap_eV": 2.27, "r2scan_rvv10_gap_without_spin_orbit_coupling_eV": 1.86, "spin_orbit_coupling_included": false, "bare_ionisation_energy_eV": 6.36, "bare_electron_affinity_eV": 4.1}, "fit": "3 cells of AlP(110) on 2 of CsPbF₃(110), with [1-1-2] along [1-10], in 65.2 Å² and 120 atoms; the film is strained by +1.5% and +1.5% in the plane and −0.7% along its normal", "values": {"valence_offset_eV": 0.67, "conduction_offset_eV": 0.34, "work_of_separation_J_per_m2": 1.06, "shortest_distance_across_A": 1.74, "interface_dipole_eV": 2.19, "alignment": "staggered (type II), with the lower conduction edge in CsPbF₃ and the higher valence edge in AlP"}, "standard_errors": {}, "definitions": {"valence_offset_eV": "The film's valence edge less the substrate's.", "conduction_offset_eV": "The film's conduction edge less the substrate's.", "work_of_separation_J_per_m2": "The energy to part the interface into two relaxed slabs, with the film still strained.", "shortest_distance_across_A": "The shortest distance between an atom of the substrate and one of the film.", "interface_dipole_eV": "How far joining raises the film's levels against the substrate's, from where a common vacuum level puts them."}, "search": ["the learned potential PET-MAD, with D3's dispersion, relaxed 32 placings, and has a work of separation of 1.06 J/m² for this one", "CsPbF₃ ends, before relaxing and in one cell of its face, in F, CsPbF at 1.7 Å (the cut goes through a plane of F₂, and leaves it partly filled, with F)", "AlP ends, before relaxing and in one cell of its face, in AlP, AlP at 1.9 Å"], "other_endings": [], "bonding": "shortest distance across 1.74 Å (Al–F, the film's atom first); contacts within 1.17 times their covalent radii and 0.7 Å of both atoms' shortest: Al–F 3.1 per nm² at 1.74 Å, P–Pb 1.5 per nm² at 2.94 Å, P–Cs 3.1 per nm² at 3.37–3.84 Å", "structure": {"cell_A": [[0.0, 6.79, 0.0], [-9.603, 0.0, 0.0], [0.0, 0.0, 51.2]], "symbols": "F Cs Pb F F F Cs Pb F F F Cs Pb F F F Cs Pb F F F Cs Pb F F F Cs Pb F F F Cs Pb F F F Cs Pb F F F Cs Pb F F F Cs Pb F F F Cs Pb F F F Cs Pb F F Al P Al P Al P Al P Al P Al P Al P Al P Al P Al P Al P Al P Al P Al P Al P Al P Al P Al P Al P Al P Al P Al P Al P Al P Al P Al P Al P Al P Al P Al P", "substrate_atoms": 60, "positions_from_the_learned_potential_A": [[-2.4, 2.37, 6.64], [-4.8, 3.56, 7.66], [-2.41, 0.25, 7.36], [-4.8, 0.37, 7.75], [-2.42, 5.19, 9.07], [-2.4, 1.35, 9.28], [-4.8, 0.02, 10.8], [-2.39, 3.43, 10.75], [-4.78, 3.49, 10.96], [-2.4, 1.7, 12.44], [-2.4, 5.09, 12.44], [-4.8, 3.4, 14.14], [-2.4, 0.0, 14.14], [-4.8, 0.0, 14.14], [-2.4, 5.09, 15.84], [-2.4, 1.7, 15.84], [-4.8, 0.0, 17.53], [-2.4, 3.4, 17.53], [-4.8, 3.4, 17.53], [-2.4, 1.7, 19.23], [-2.4, 5.09, 19.23], [-4.77, 3.45, 20.88], [-2.37, 0.06, 20.89], [-4.78, 0.09, 20.66], [-2.34, 5.29, 23.09], [-2.47, 1.95, 22.28], [-4.76, 0.16, 23.77], [-2.39, 3.44, 24.45], [-4.75, 3.6, 23.98], [-2.44, 0.89, 25.77], [-7.2, 2.37, 6.64], [-0.0, 3.56, 7.66], [-7.21, 0.25, 7.36], [-9.6, 0.37, 7.75], [-7.22, 5.19, 9.07], [-7.2, 1.35, 9.28], [-9.6, 0.02, 10.8], [-7.19, 3.43, 10.75], [-9.59, 3.49, 10.96], [-7.2, 1.7, 12.44], [-7.2, 5.09, 12.44], [0.0, 3.4, 14.14], [-7.2, 0.0, 14.14], [0.0, 0.0, 14.14], [-7.2, 5.09, 15.84], [-7.2, 1.7, 15.84], [0.0, 0.0, 17.53], [-7.2, 3.4, 17.53], [0.0, 3.4, 17.53], [-7.2, 1.7, 19.23], [-7.2, 5.09, 19.23], [-0.03, 3.46, 20.85], [-7.21, 0.05, 20.87], [-9.58, 0.2, 20.68], [-7.28, 5.17, 22.78], [-7.16, 1.9, 22.6], [-0.05, 0.27, 24.04], [-7.26, 3.5, 24.33], [-9.54, 3.38, 23.8], [-8.45, 5.25, 25.88], [-9.38, 0.93, 43.97], [-8.41, 5.69, 44.56], [-9.14, 4.65, 42.57], [-8.33, 2.4, 42.49], [-9.15, 1.25, 40.56], [-8.34, 5.78, 40.59], [-9.14, 4.66, 38.66], [-8.33, 2.41, 38.66], [-9.14, 1.26, 36.74], [-8.33, 5.8, 36.74], [-9.14, 4.66, 34.82], [-8.33, 2.41, 34.82], [-9.14, 1.26, 32.9], [-8.33, 5.8, 32.9], [-9.15, 4.64, 31.01], [-8.34, 2.39, 30.97], [-9.16, 1.24, 29.04], [-8.35, 5.79, 29.12], [-9.15, 4.54, 27.3], [-8.4, 2.3, 27.07], [-2.98, 3.19, 43.97], [-2.01, 1.17, 44.56], [-2.74, 0.13, 42.57], [-1.93, 4.67, 42.49], [-2.74, 3.51, 40.56], [-1.94, 1.25, 40.59], [-2.74, 0.13, 38.66], [-1.93, 4.67, 38.66], [-2.74, 3.52, 36.74], [-1.93, 1.27, 36.74], [-2.74, 0.13, 34.82], [-1.93, 4.67, 34.82], [-2.74, 3.52, 32.9], [-1.93, 1.27, 32.9], [-2.74, 0.13, 30.99], [-1.94, 4.66, 30.97], [-2.71, 3.55, 28.99], [-1.94, 1.29, 29.06], [-2.87, 0.09, 27.26], [-1.92, 4.7, 27.07], [-6.18, 5.46, 43.97], [-5.21, 3.43, 44.56], [-5.94, 2.39, 42.57], [-5.13, 0.14, 42.49], [-5.95, 5.78, 40.56], [-5.14, 3.52, 40.59], [-5.94, 2.39, 38.66], [-5.13, 0.14, 38.66], [-5.94, 5.79, 36.74], [-5.13, 3.54, 36.74], [-5.94, 2.39, 34.82], [-5.13, 0.14, 34.82], [-5.94, 5.79, 32.9], [-5.13, 3.54, 32.9], [-5.94, 2.38, 31.02], [-5.13, 0.13, 30.99], [-5.97, 5.77, 29.07], [-5.11, 3.54, 29.09], [-6.19, 2.02, 27.7], [-5.23, 0.02, 27.11]], "relaxed_positions_A": [[-2.4, 2.37, 6.64], [-4.8, 3.56, 7.66], [-2.41, 0.25, 7.36], [-4.8, 0.37, 7.75], [-2.42, 5.19, 9.07], [-2.4, 1.35, 9.28], [-4.8, 0.02, 10.8], [-2.39, 3.43, 10.75], [-4.78, 3.49, 10.96], [-2.4, 1.7, 12.44], [-2.4, 5.09, 12.44], [-4.8, 3.4, 14.14], [-2.4, 0.0, 14.14], [-4.8, 0.0, 14.14], [-2.4, 5.09, 15.84], [-2.4, 1.7, 15.84], [-4.8, 0.0, 17.53], [-2.4, 3.4, 17.53], [-4.8, 3.4, 17.53], [-2.4, 1.7, 19.23], [-2.4, 5.09, 19.23], [-4.77, 3.44, 20.91], [-2.37, 0.06, 20.89], [-4.79, 0.14, 20.62], [-2.3, 5.3, 23.08], [-2.45, 1.97, 22.24], [-4.73, 0.14, 23.76], [-2.37, 3.44, 24.44], [-4.7, 3.63, 23.94], [-2.44, 0.9, 25.75], [-7.2, 2.37, 6.64], [-0.0, 3.56, 7.66], [-7.21, 0.25, 7.36], [-9.6, 0.37, 7.75], [-7.22, 5.19, 9.07], [-7.2, 1.35, 9.28], [-9.6, 0.02, 10.8], [-7.19, 3.43, 10.75], [-9.59, 3.49, 10.96], [-7.2, 1.7, 12.44], [-7.2, 5.09, 12.44], [0.0, 3.4, 14.14], [-7.2, 0.0, 14.14], [0.0, 0.0, 14.14], [-7.2, 5.09, 15.84], [-7.2, 1.7, 15.84], [0.0, 0.0, 17.53], [-7.2, 3.4, 17.53], [0.0, 3.4, 17.53], [-7.2, 1.7, 19.23], [-7.2, 5.09, 19.23], [-0.03, 3.45, 20.86], [-7.21, 0.06, 20.88], [-9.59, 0.23, 20.63], [-7.26, 5.17, 22.74], [-7.14, 1.92, 22.57], [-0.05, 0.29, 24.03], [-7.25, 3.52, 24.32], [-9.49, 3.4, 23.76], [-8.47, 5.25, 25.85], [-9.4, 0.93, 43.98], [-8.43, 5.69, 44.57], [-9.16, 4.65, 42.57], [-8.35, 2.4, 42.5], [-9.16, 1.25, 40.56], [-8.36, 5.78, 40.6], [-9.16, 4.66, 38.67], [-8.35, 2.4, 38.67], [-9.16, 1.26, 36.75], [-8.35, 5.8, 36.75], [-9.16, 4.66, 34.83], [-8.35, 2.4, 34.83], [-9.16, 1.26, 32.91], [-8.35, 5.8, 32.91], [-9.17, 4.64, 31.01], [-8.35, 2.39, 30.98], [-9.18, 1.24, 29.04], [-8.36, 5.79, 29.11], [-9.17, 4.55, 27.28], [-8.42, 2.3, 27.06], [-3.0, 3.19, 43.98], [-2.03, 1.17, 44.57], [-2.76, 0.13, 42.57], [-1.95, 4.67, 42.5], [-2.76, 3.51, 40.56], [-1.96, 1.25, 40.6], [-2.76, 0.13, 38.67], [-1.95, 4.67, 38.67], [-2.76, 3.52, 36.75], [-1.95, 1.27, 36.75], [-2.76, 0.13, 34.83], [-1.95, 4.67, 34.83], [-2.76, 3.52, 32.91], [-1.95, 1.27, 32.91], [-2.75, 0.14, 30.98], [-1.96, 4.66, 30.97], [-2.72, 3.55, 28.99], [-1.95, 1.3, 29.06], [-2.87, 0.1, 27.24], [-1.94, 4.71, 27.06], [-6.2, 5.46, 43.98], [-5.23, 3.43, 44.57], [-5.96, 2.39, 42.57], [-5.15, 0.14, 42.5], [-5.96, 5.78, 40.56], [-5.16, 3.52, 40.6], [-5.96, 2.39, 38.67], [-5.15, 0.14, 38.67], [-5.96, 5.79, 36.75], [-5.15, 3.54, 36.75], [-5.96, 2.39, 34.83], [-5.15, 0.14, 34.83], [-5.96, 5.79, 32.91], [-5.15, 3.54, 32.91], [-5.96, 2.38, 31.01], [-5.15, 0.13, 30.99], [-5.98, 5.78, 29.06], [-5.12, 3.55, 29.08], [-6.2, 2.04, 27.67], [-5.23, 0.03, 27.1]], "largest_force_eV_per_A": 0.061}, "notes_on_the_results": {"warnings": ["CsPbF₃'s bare levels, and so the dipole, are those of its partly filled plane, and may be far from a real surface's. So may the line-up, where the crystals hardly bond.", "The joined cell has rearranged, moving an atom of F in CsPbF₃ by 2.6 Å, and another search could end elsewhere.", "Alone, the slab of CsPbF₃ has rearranged, moving an atom of F by 1.3 Å. Its bare levels are that slab's, and the work is measured against it.", "In the joined cell, through much of the slab of CsPbF₃, some distances between neighbours have changed by about 0.4 Å beyond any strain, so it may no longer have the structure that is named.", "The comparison with measurements had no search of the whole zone, and took every spin–orbit shift from r²SCAN, so it doesn't test how the edges of CsPbF₃ are found here."]}, "run_times": ["structure search with the learned potential PET-MAD and D3 (120 atoms): 278 s on 16 vCPUs (AMD EPYC).", "r²SCAN+rVV10 potentials and edges of a bulk crystal in our DFT code, 2 runs (2 to 5 atoms): 5 to 12 s each on 16 vCPUs (AMD EPYC).", "HSE06 band edges of a bulk crystal in our DFT code, 2 runs (2 to 5 atoms): 4 to 5 s each on 16 vCPUs (AMD EPYC).", "r²SCAN+rVV10 relaxation of a slab in our DFT code, 3 runs (60 to 120 atoms): 33 to 456 s each on 16 vCPUs (AMD EPYC, Intel Xeon).", "r²SCAN+rVV10 single point of a slab in our DFT code, 3 runs (60 to 120 atoms): 29 to 123 s each on 16 vCPUs (AMD EPYC, Intel Xeon).", "HSE06 band edges of CsPbF₃, at listed points and over the zone, in our DFT code (5 atoms): 9 s on 16 vCPUs (AMD EPYC).", "HSE06 band edges of CsPbF₃ over the zone, without and with spin–orbit coupling, each started from r²SCAN, in our DFT code (5 atoms): 24 s on 16 vCPUs (Intel Xeon).", "HSE06 band edges of AlP, at listed points and over the zone, in our DFT code (2 atoms): 7 s on 16 vCPUs (Intel Xeon)."]}